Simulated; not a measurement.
{"series": "The ideal strength of LiNbO3-type crystals in tension along [1 0 -1 -1]", "what_changes": "the crystal", "about": "These values are gathered from the members' own records, and the series may have further members that aren't given here. A pair of members is compared in the methods that have both. The methods disagree on it if two put it in opposite orders, each by more than any stated margin, and it's otherwise too close to tell if one is within that margin. Signs are counted likewise. A percentage is null where the mean size is within the margin. Agreement between methods doesn't show that they're right.", "quantities": [{"quantity": "the peak stress, in GPa", "methods_and_checks": ["The ideal strength is the first peak of the true stress against the engineering strain, along a path that keeps the cell's periodicity and the symmetry that the load leaves. It is an upper bound for a crystal with no defects, and real ones usually fail far below it. Each functional followed its own path in VASP 6.6.1 (a patched build), but any value of HSE06's is an estimate from a single point. On the cases calculated so far, the main method missed its check against published measurements, most of them taken from abstracts or at second hand: the limit in tension should be at least the strength of the best whiskers, nanowires and sheets, and was 2.4 times that at the median of 31 axes. But it was over 10% below in 5, mostly fcc metals along [1 1 0], whose measurements are themselves doubtful. Over all, the order was right in 84% of the pairs whose measurements differ by over 30%."], "members": [{"member": "LiNbO3-type LiNbO3", "r2SCAN": 7.79, "PBEsol": 7.59, "RPBE": 3.0, "HSE06": 6.61}, {"member": "LiNbO3-type LiTaO3", "r2SCAN": 10.6, "PBEsol": 10.2, "RPBE": 5.3, "HSE06": 9.43}], "agreement": {"margin": 0.2, "all methods": {"on_each_member's_sign": {"agree": 2, "disagree": 0}, "on_each_pair's_order": {"agree": 1, "disagree": 0}}, "PBEsol against r2SCAN": {"on_each_member's_sign": {"agree": 2, "disagree": 0}, "on_each_pair's_order": {"agree": 1, "disagree": 0}, "mean_difference": -0.3, "mean_absolute_difference_as_percent_of_the_mean_size": 3.3, "mean_absolute_difference_in_changes_between_members_as_percent_of_their_mean_size": 7.1}, "RPBE against r2SCAN": {"on_each_member's_sign": {"agree": 2, "disagree": 0}, "on_each_pair's_order": {"agree": 1, "disagree": 0}, "mean_difference": -5.04, "mean_absolute_difference_as_percent_of_the_mean_size": 54.9, "mean_absolute_difference_in_changes_between_members_as_percent_of_their_mean_size": 18.1}, "HSE06 against r2SCAN": {"on_each_member's_sign": {"agree": 2, "disagree": 0}, "on_each_pair's_order": {"agree": 1, "disagree": 0}, "mean_difference": -1.17, "mean_absolute_difference_as_percent_of_the_mean_size": 12.8, "mean_absolute_difference_in_changes_between_members_as_percent_of_their_mean_size": 0.4}}}, {"quantity": "the strain at the peak, in per cent", "methods_and_checks": ["The ideal strength is the first peak of the true stress against the engineering strain, along a path that keeps the cell's periodicity and the symmetry that the load leaves. It is an upper bound for a crystal with no defects, and real ones usually fail far below it. Each functional followed its own path in VASP 6.6.1 (a patched build), but any value of HSE06's is an estimate from a single point. On the cases calculated so far, the main method missed its check against published measurements, most of them taken from abstracts or at second hand: the limit in tension should be at least the strength of the best whiskers, nanowires and sheets, and was 2.4 times that at the median of 31 axes. But it was over 10% below in 5, mostly fcc metals along [1 1 0], whose measurements are themselves doubtful. Over all, the order was right in 84% of the pairs whose measurements differ by over 30%."], "members": [{"member": "LiNbO3-type LiNbO3", "r2SCAN": 8.8, "PBEsol": 8.8, "RPBE": 6.2}, {"member": "LiNbO3-type LiTaO3", "r2SCAN": 8.8, "PBEsol": 8.5, "RPBE": 6.2}], "agreement": {"margin": 2.0, "all methods": {"on_each_member's_sign": {"agree": 2, "disagree": 0}, "on_each_pair's_order": {"agree": 0, "disagree": 0, "too_close_to_tell": 1}}, "PBEsol against r2SCAN": {"on_each_member's_sign": {"agree": 2, "disagree": 0}, "on_each_pair's_order": {"agree": 0, "disagree": 0, "too_close_to_tell": 1}, "mean_difference": -0.15, "mean_absolute_difference_as_percent_of_the_mean_size": 1.7, "mean_absolute_difference_in_changes_between_members_as_percent_of_their_mean_size": null}, "RPBE against r2SCAN": {"on_each_member's_sign": {"agree": 2, "disagree": 0}, "on_each_pair's_order": {"agree": 0, "disagree": 0, "too_close_to_tell": 1}, "mean_difference": -2.6, "mean_absolute_difference_as_percent_of_the_mean_size": 29.5, "mean_absolute_difference_in_changes_between_members_as_percent_of_their_mean_size": null}}}]}